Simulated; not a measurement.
{"material": "a (001) superlattice of perovskite BaTiO₃ and BaZrO₃, with 2 and 2 planes of cations in turn, stress-free", "wanted": "its energy against competing phases", "series": ["a (001) superlattice of perovskite BaTiO₃ and BaZrO₃, stress-free: the number of planes of each changes", "a (001) superlattice of perovskite BaTiO₃ and another oxide, with 2 and 2 planes of cations in turn, stress-free: that oxide changes", "a (hkl) superlattice of perovskite BaTiO₃ and BaZrO₃, with 2 and 2 planes of cations in turn, stress-free: the layers' plane changes"], "method": "Plane-wave PAW DFT in VASP 6.6.1 (a patched build, r10), at 0 K and without spin, in a neutral periodic cell, Ba₈Ti₄Zr₄O₂₄. It has a cutoff of 600 eV, mostly the GW potentials, a correction for Pulay stress, and 8 k-points, moved a quarter of a step off Γ. The learned potential PET-MAD searched for distortions from 34 shaken starts, and PBEsol relaxed its lowest 3 minima and went on from the lowest. Each functional relaxed the atoms and the lattice itself, and went on downhill wherever a vibration at Γ was unstable, alone or with a strain, whose stiffness was taken from the learned potential. So only distortions with this cell's period were tried. Each other phase has its own search and relaxations, in a cell and on a k-mesh of its own. HSE06's energies are for the r²SCAN+rVV10 structures, as PBEsol's on a fine k-mesh plus the hybrid's change from it on a coarse one.", "definitions": "A formula unit is that of the undoped host, BaTiO₃, with its share of any added or missing atoms. Energies have no zero-point or thermal part, and no surfaces. A cell's framework is the bonds of the cations on Ti's sites, up to 1.3 times each one's mean length. The cell counts as its phase while it keeps most of the ideal framework's bonds, gains few others, and keeps roughly its shape, so it may be tilted, distorted, or rebuilt around a dopant. Coordinations are Hoppe's effective ones. Other compounds of these elements, which weren't tried, may lie lower.", "known_errors": ["These energies have no check against measurements for such oxides.", "No superlattice has a check against measurements.", "In four cases, finer k-meshes moved these energies by up to 1.5 meV per formula unit (6% of that difference), and HSE06's by up to 4 meV (1% of that one).", "The learned potential slightly favours polar forms. Of the first 135 cells that were searched again from another seed, two ended lower, by 1 and 4 meV per formula unit. "], "a_formula_unit_could_split_into": {"perovskite BaTiO₃": 0.5, "perovskite BaZrO₃": 0.5}, "its energy over the compounds into which it could split, in meV per formula unit": {"r²SCAN+rVV10": 31.2, "PBEsol": 32.4, "LDA": 47.9, "HSE06": 18.9, "methods_agree_on_the_sign": "yes"}, "each_phase_in_r²SCAN+rVV10": {"perovskite": {"space_group": "Pnc2", "a_b_c_A": [4.152, 4.152, 4.048], "volume_per_formula_unit_A3": 69.76, "mean_bond_A_and_coordination": {"Ba": [2.903, 11.8], "Ti": [1.908, 4.4], "Zr": [2.088, 6.0]}, "framework's_bonds": {"ideal": 48, "lost": 0, "new": 0}, "largest_shift_from_an_ideal_site_A": 0.26, "HSE06_gap_eV": 4.3}, "perovskite BaTiO₃": {"space_group": "R3m", "a_b_c_A": [4.005, 4.005, 4.007], "volume_per_formula_unit_A3": 64.27, "mean_bond_A_and_coordination": {"Ba": [2.829, 11.9], "Ti": [1.952, 5.1]}, "framework's_bonds": {"ideal": 24, "lost": 0, "new": 0}, "largest_shift_from_an_ideal_site_A": 0.19, "HSE06_gap_eV": 3.87}, "perovskite BaZrO₃": {"space_group": "I4/mcm", "a_b_c_A": [4.192, 4.197, 4.192], "volume_per_formula_unit_A3": 73.77, "mean_bond_A_and_coordination": {"Ba": [2.96, 11.9], "Zr": [2.098, 6.0]}, "framework's_bonds": {"ideal": 24, "lost": 0, "new": 0}, "largest_shift_from_an_ideal_site_A": 0.1, "HSE06_gap_eV": 4.75}}, "run_times": ["a search with the learned potential PET-MAD, 3 runs (20 to 40 atoms): 70 to 123 s each on 16 vCPUs (AMD EPYC, Intel Xeon).", "PBEsol relaxation in VASP, 5 runs (40 atoms): 233 to 1,005 s each on 32 vCPUs (AMD EPYC, Intel Xeon).", "PBEsol forces on displaced atoms in VASP, 7 runs (40 atoms): 1,047 to 2,411 s each on 32 vCPUs (AMD EPYC, Intel Xeon).", "r²SCAN+rVV10 relaxation in VASP, 3 runs (40 atoms): 737 to 2,183 s each on 32 vCPUs (AMD EPYC).", "PBEsol permittivity and Born charges by perturbation theory in VASP, 2 runs (40 atoms): 2,763 to 2,775 s each on 32 vCPUs (AMD EPYC).", "r²SCAN+rVV10 forces on displaced atoms in VASP, 5 runs (40 atoms): 1,063 to 1,806 s each on 32 vCPUs (AMD EPYC).", "r²SCAN+rVV10 relaxation under constant forces in VASP, 2 runs (40 atoms): 1,699 to 2,222 s each on 32 vCPUs (AMD EPYC).", "r²SCAN+rVV10 levels on a fine mesh in VASP (40 atoms): 726 s on 32 vCPUs (AMD EPYC).", "PBEsol relaxation under constant forces in VASP (40 atoms): 308 s on 32 vCPUs (Intel Xeon).", "PBEsol levels on a fine mesh in VASP, 2 runs (40 atoms): 288 to 477 s each on 32 vCPUs (AMD EPYC).", "LDA relaxation in VASP (40 atoms): 424 s on 32 vCPUs (AMD EPYC).", "LDA forces on displaced atoms in VASP, 2 runs (40 atoms): 1,161 to 1,182 s each on 32 vCPUs (AMD EPYC).", "LDA permittivity and Born charges by perturbation theory in VASP (40 atoms): 3,540 s on 32 vCPUs (AMD EPYC).", "LDA relaxation under constant forces in VASP (40 atoms): 222 s on 32 vCPUs (Intel Xeon).", "LDA levels on a fine mesh in VASP (40 atoms): 354 s on 32 vCPUs (AMD EPYC).", "HSE06 single point in VASP, 3 runs (20 to 40 atoms): 317 to 3,237 s each on 32 vCPUs (AMD EPYC).", "dielectric-dependent hybrid single point in VASP (40 atoms): 1,647 s on 32 vCPUs (AMD EPYC).", "PBEsol relaxation in VASP, 8 runs (20 atoms): 161 to 1,376 s each on 16 vCPUs (AMD EPYC, Intel Xeon).", "PBEsol forces on displaced atoms in VASP, 3 runs (20 atoms): 767 to 1,087 s each on 16 vCPUs (AMD EPYC).", "r²SCAN+rVV10 relaxation in VASP, 3 runs (20 atoms): 628 to 1,271 s each on 16 vCPUs (AMD EPYC, Intel Xeon).", "PBEsol permittivity and Born charges by perturbation theory in VASP, 2 runs (20 atoms): 784 to 1,120 s each on 16 vCPUs (AMD EPYC, Intel Xeon).", "r²SCAN+rVV10 forces on displaced atoms in VASP, 4 runs (20 atoms): 716 to 1,099 s each on 16 vCPUs (AMD EPYC).", "LDA relaxation in VASP, 2 runs (20 atoms): 174 to 296 s each on 16 vCPUs (AMD EPYC, Intel Xeon).", "LDA forces on displaced atoms in VASP, 2 runs (20 atoms): 508 to 547 s each on 16 vCPUs (AMD EPYC).", "PBEsol levels on a fine mesh in VASP, 2 runs (20 atoms): 147 to 291 s each on 16 vCPUs (AMD EPYC, Intel Xeon)."]}